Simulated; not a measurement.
{"formula": "CrPa8S17", "space_group": "C2/m", "property": "Bader charges", "method": {"name": "r²SCAN, with Bader's analysis of the density", "program": "our DFT code", "known_error": "In our tests on over 100 crystals, our DFT code's and VASP's mean charges of an element differed by 0.01 e in the median, and by about 0.3 e at most, in perchlorates, where our DFT code's match a calculation with all the electrons."}, "notes": ["Sites are numbered by element in the order of the structure's list, and are given only where an element's atoms differ by 0.05 e or more.", "A Bader charge is not an oxidation state: in a salt it's usually smaller, and in an alloy it also counts how the atoms share the space.", "Our own script averages the atoms' charges, and gives any maximum of the density on a bond between two like atoms of a non-metal or metalloid to those atoms.", "Electrons between the atoms, as in an electride, count as an atom's unless the density has a maximum there.", "The values leave out spin–orbit coupling.", "The remaining notes are on the crystal's structure and ground state.", "Few compounds of Pa have been made, so a missing competing phase is likelier than usual.", "A partly filled 5f shell has several states in r²SCAN, and a calculation can end in one that is up to 0.1 eV per atom above the lowest, with another gap and another ranking of the magnetic orders.", "r²SCAN puts the filled 5f levels of protactinium too high and the empty ones too low, which can close a gap, and then makes its magnetic order unreliable.", "Without a U, r²SCAN can turn an insulating sulfide or selenide with moments into a metal, as r²SCAN did GaV₄S₈ in our tests, though most such metals had no gap in HSE06 either.", "r²SCAN can give a metal moments that are too large, or that the real one lacks, and can choose the wrong order."], "caution": "The crystal's structure or ground state is in some doubt; see the notes after the results.", "values": {"mean_charges_e": {"Cr": 1.36, "Pa": 2.22, "S": -1.13}, "charges_of_unlike_sites_e": {"Pa1": 2.23, "Pa2": 2.26, "Pa3": 2.2, "S1": -1.15, "S2": -1.08, "S3": -1.17, "S4": -1.17, "S5": -1.12, "S6": -1.13, "S7": -1.09}, "mean_basin_volumes_Å3": {"Cr": 9.9, "Pa": 19.3, "S": 24.4}}, "structure": {"cell": {"a": 13.341, "b": 8.471, "c": 10.463, "beta": 101.43}, "sites": [["Cr", "2a", 0, 0, 0], ["Pa", "4i", 0.2036, 0, 0.4578], ["Pa", "4i", 0.3173, 0, 0.9824], ["Pa", "8j", 0.0625, 0.2432, 0.7025], ["S", "2c", 0, 0, 0.5], ["S", "4i", 0.0554, 0, 0.2275], ["S", "4i", 0.2148, 0, 0.7233], ["S", "4i", 0.2993, 0, 0.2447], ["S", "4i", 0.4829, 0, 0.8325], ["S", "8j", 0.127, 0.3049, 0.4639], ["S", "8j", 0.1326, 0.1898, 0.9701]], "relaxed_in": "r²SCAN", "starting_structure": "a guess, made by putting other elements into another crystal's structure, and relaxing or resizing it with learned potentials"}, "ground_state": {"method": "r²SCAN", "program": "our DFT code", "energy_above_hull_meV_per_atom": 0, "magnetic_order": "ferromagnetic"}, "notes_on_the_results": {"notes": ["The remaining notes are on the crystal's structure and ground state.", "The ground state's moments on protactinium are the spins alone, without the orbital moments that spin–orbit coupling brings. The real moments on protactinium, and their order, may be quite different, or they may vanish.", "Spin–orbit coupling takes the ground state's density of states at the Fermi level from 0.47 to 0.70 per eV per atom. So large a change may come from a sharp peak, and is then unreliable."]}, "run_times": {"this_property": ["Our DFT code, r²SCAN single point with Bader charges (26 atoms, 180 k-points, spin-polarised): 7.3 min on 16 vCPUs (Intel Xeon)."]}}